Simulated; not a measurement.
{"material": "P-42₁m BaTe₃(001) on Pnma La₂TiO₅(010)", "family": "junctions of semiconductors and insulators", "design": {"substrate": "La2TiO5", "film": "BaTe3", "fit": 1}, "method": "One abrupt interface between two stoichiometric slabs in vacuum, at 0 K, with the film strained to the substrate. Indices are on the axes of each space group's standard setting. Each crystal was relaxed beforehand in r²SCAN+rVV10 in VASP. The learned potential PET-MAD ranked its faces and endings, and with D3 chose the arrangement, and but for magnetic metals and some other magnets set the film's thinning and inner displacements and each slab's far face, which DFT holds as they are. r²SCAN+rVV10 in our DFT code (PAW, 480 eV, dipole correction) relaxed up to 6 Å on each side of the interface, and the same atoms of each slab alone, for up to three pairs of endings. The values are those of the pair with the highest work of separation less the cost of its two cuts, which is the potential's less what the bare slabs gain in DFT. Band edges are those of the unstrained bulk crystals in HSE06, plus any spin–orbit shift from r²SCAN in VASP, lined up by the atoms' potentials in each slab's middle, and followed to the interface along any field there.", "check_against_measurements": {"summary": "The valence offsets were compared with published measurements on 103 pairs, whatever face was measured, and the conduction offsets on 40, many of them derived from measured gaps. They were 0.91 and 0.93 eV off (root mean square). Half of the valence offsets were within 0.38 eV, but 19 missed by over 1 eV, and the worst by 3.9 eV. Sorted afterwards, those with a face that is said to be made neutral by a partly filled plane, or with a warning of a field, did no better than predicting no change, and those with a gap of over 6 eV were about 1.2 eV off. The work and the dipole are unchecked. About a fifth of the library was added after this comparison: most of its magnets, ordered alloys and semimetals, every crystal of over 24 atoms, and those with Pr, Nd or a noble gas.", "properties": {"valence offset": {"bar": "missed, with a mean error in a change of 0.92 eV, against a bar of 0.35 and 1.76 for predicting no change", "least_change_taken_as_resolved": "0.95 eV"}, "conduction offset": {"bar": "missed, with a mean error in a change of 0.70 eV, against a bar of 0.35 and 1.42 for predicting no change", "least_change_taken_as_resolved": "0.95 eV"}}}, "warnings": ["Only those faces of La₂TiO₅ that have small cells were tried, so it may have one of lower energy.", "Nothing tests how far the two crystals would react in time, or whether this interface could be grown. Other faces, endings or oxygen contents can give very different values."], "caution": "Some of these results are doubtful; see the notes after them.", "substrate": {"formula": "La2TiO5", "space_group": "Pnma", "lattice_lengths_A": [10.996, 3.919, 11.378], "face": "(010)", "cells_in_the_ending": 1, "outer_planes_before_relaxing": "La₄Ti₂O₁₀, La₄Ti₂O₁₀ at 2.0 Å", "on_the_relaxed_bare_face": "each element's outermost atom lies at a depth of 0.0 Å for O, 0.2 Å for La and 0.5 Å for Ti", "hse06_gap_eV": 5.09, "r2scan_rvv10_gap_without_spin_orbit_coupling_eV": 3.82, "spin_orbit_coupling_included": true, "bare_ionisation_energy_eV": 5.99, "bare_electron_affinity_eV": 0.89}, "film": {"formula": "BaTe3", "space_group": "P-42_1m", "lattice_lengths_A": [7.971, 7.971, 4.426], "face": "(001)", "cells_in_the_ending": 1, "outer_planes_before_relaxing": "Te₂, Te at 1.7 Å, Ba₂ at 2.2 Å, Te at 2.7 Å (the cut goes through a plane of Te₄, and leaves it partly filled, with Te₂)", "on_the_relaxed_bare_face": "each element's outermost atom lies at a depth of 0.0 Å for Te and 2.0 Å for Ba", "note": "The lattice lengths are the unstrained crystal's, and the bare levels the strained film's.", "hse06_gap_eV": 1.38, "r2scan_rvv10_gap_without_spin_orbit_coupling_eV": 1.07, "spin_orbit_coupling_included": true, "bare_ionisation_energy_eV": 6.05, "bare_electron_affinity_eV": 4.67}, "fit": "2 cells of BaTe₃(001) on 1 of La₂TiO₅(010), with [110] along [100], in 125.1 Å² and 240 atoms; the film is strained by +0.9% and −2.5% in the plane and +1.1% along its normal", "values": {"valence_offset_eV": 0.45, "conduction_offset_eV": -3.26, "work_of_separation_J_per_m2": 0.28, "shortest_distance_across_A": 3.18, "interface_dipole_eV": 0.51, "alignment": "straddling (type I), with the lower conduction edge in BaTe₃ and the higher valence edge in BaTe₃"}, "standard_errors": {}, "definitions": {"valence_offset_eV": "The film's valence edge less the substrate's.", "conduction_offset_eV": "The film's conduction edge less the substrate's.", "work_of_separation_J_per_m2": "The energy to part the interface into two relaxed slabs, with the film still strained.", "shortest_distance_across_A": "The shortest distance between an atom of the substrate and one of the film.", "interface_dipole_eV": "How far joining raises the film's levels against the substrate's, from where a common vacuum level puts them."}, "search": ["the learned potential PET-MAD, with D3's dispersion, relaxed 32 placings, and has a work of separation of 0.40 J/m² for this one", "La₂TiO₅ ends, before relaxing and in one cell of its face, in La₄Ti₂O₁₀, La₄Ti₂O₁₀ at 2.0 Å", "BaTe₃ ends, before relaxing and in one cell of its face, in Te₂, Te at 1.7 Å, Ba₂ at 2.2 Å, Te at 2.7 Å (the cut goes through a plane of Te₄, and leaves it partly filled, with Te₂)"], "other_endings": [], "bonding": "shortest distance across 3.18 Å (Te–O, the film's atom first); contacts within 1.17 times their covalent radii and 0.7 Å of both atoms' shortest: Te–La 3.2 per nm² at 3.49–3.73 Å", "structure": {"cell_A": [[10.996, 0.0, 0.0], [0.0, 11.378, 0.0], [0.0, 0.0, 56.0]], "symbols": "La La La La Ti Ti O O O O O O O O O O La La La La Ti Ti O O O O O O O O O O La La La La Ti Ti O O O O O O O O O O La La La La Ti Ti O O O O O O O O O O La La La La Ti Ti O O O O O O O O O O La La La La Ti Ti O O O O O O O O O O La La La La Ti Ti O O O O O O O O O O La La La La Ti Ti O O O O O O O O O O La La La La Ti Ti O O O O O O O O O O La La La La Ti Ti O O O O O O O O O O Te Te Te Ba Ba Te Te Te Te Te Te Ba Ba Te Te Te Te Te Te Ba Ba Te Te Te Te Te Te Ba Ba Te Te Te Te Te Te Ba Ba Te Te Te Te Te Te Ba Ba Te Te Te Te Te Te Ba Ba Te Te Te Te Te Te Ba Ba Te Te Te Te Te Te Ba Ba Te Te Te Te Te Te Ba Ba Te Te Te", "substrate_atoms": 160, "positions_from_the_learned_potential_A": [[6.65, 3.24, 6.86], [1.16, 2.48, 6.85], [7.1, 10.79, 6.86], [1.6, 6.31, 6.86], [7.47, 6.99, 7.15], [1.98, 10.04, 7.14], [5.72, 7.06, 7.15], [0.24, 9.84, 7.08], [8.01, 5.3, 6.72], [2.47, 0.38, 6.71], [8.39, 1.47, 6.89], [2.89, 4.24, 6.89], [8.22, 8.61, 6.7], [2.8, 8.45, 6.7], [0.14, 4.49, 6.96], [5.64, 1.22, 6.96], [4.37, 8.16, 8.67], [9.86, 8.89, 8.66], [4.1, 0.74, 8.68], [9.61, 4.94, 8.68], [3.4, 4.21, 8.69], [8.9, 1.49, 8.69], [5.12, 3.68, 8.7], [10.62, 2.02, 8.7], [2.97, 6.08, 8.73], [8.48, 11.0, 8.73], [2.67, 10.05, 8.87], [8.19, 7.0, 8.87], [2.42, 2.57, 8.76], [7.92, 3.13, 8.76], [0.19, 6.86, 8.65], [5.69, 10.2, 8.63], [6.56, 3.25, 10.73], [1.07, 2.44, 10.73], [7.01, 10.69, 10.72], [1.51, 6.38, 10.72], [7.61, 7.12, 10.8], [2.11, 9.94, 10.79], [5.9, 7.6, 10.7], [0.4, 9.47, 10.7], [7.98, 5.28, 10.77], [2.49, 0.4, 10.76], [8.38, 1.41, 10.72], [2.89, 4.28, 10.72], [8.56, 8.77, 10.72], [3.06, 8.3, 10.72], [10.91, 4.54, 10.71], [5.4, 1.15, 10.71], [4.45, 8.13, 12.68], [9.94, 8.94, 12.68], [4.0, 0.7, 12.68], [9.5, 4.99, 12.68], [3.37, 4.23, 12.68], [8.87, 1.46, 12.68], [5.09, 3.76, 12.68], [10.59, 1.93, 12.68], [3.0, 6.08, 12.68], [8.5, 10.99, 12.68], [2.61, 9.96, 12.68], [8.11, 7.11, 12.68], [2.41, 2.6, 12.68], [7.91, 3.09, 12.68], [0.09, 6.85, 12.68], [5.59, 10.21, 12.68], [6.55, 3.25, 14.64], [1.05, 2.44, 14.64], [6.99, 10.68, 14.64], [1.49, 6.38, 14.64], [7.63, 7.14, 14.64], [2.13, 9.92, 14.64], [5.91, 7.62, 14.64], [0.41, 9.44, 14.64], [7.99, 5.3, 14.64], [2.49, 0.39, 14.64], [8.38, 1.42, 14.64], [2.88, 4.27, 14.64], [8.59, 8.77, 14.64], [3.09, 8.29, 14.64], [10.9, 4.53, 14.64], [5.41, 1.16, 14.64], [4.45, 8.13, 16.6], [9.94, 8.94, 16.6], [4.0, 0.7, 16.6], [9.5, 4.99, 16.6], [3.37, 4.23, 16.6], [8.87, 1.46, 16.6], [5.09, 3.76, 16.6], [10.59, 1.93, 16.6], [3.0, 6.08, 16.6], [8.5, 10.99, 16.6], [2.61, 9.96, 16.6], [8.11, 7.11, 16.6], [2.41, 2.6, 16.6], [7.91, 3.09, 16.6], [0.09, 6.85, 16.6], [5.59, 10.21, 16.6], [6.55, 3.25, 18.56], [1.05, 2.44, 18.56], [6.99, 10.68, 18.56], [1.49, 6.38, 18.56], [7.63, 7.14, 18.56], [2.13, 9.92, 18.56], [5.91, 7.62, 18.56], [0.41, 9.44, 18.56], [7.99, 5.3, 18.56], [2.49, 0.39, 18.56], [8.38, 1.42, 18.56], [2.88, 4.27, 18.56], [8.59, 8.77, 18.56], [3.09, 8.29, 18.56], [10.9, 4.53, 18.56], [5.41, 1.16, 18.56], [4.42, 8.13, 20.53], [9.92, 8.94, 20.53], [3.98, 0.69, 20.56], [9.47, 5.0, 20.56], [3.4, 4.25, 20.46], [8.89, 1.44, 20.46], [5.11, 3.78, 20.53], [10.61, 1.89, 20.53], [3.01, 6.08, 20.46], [8.51, 10.99, 20.46], [2.61, 9.96, 20.49], [8.11, 7.1, 20.49], [2.43, 2.61, 20.52], [7.93, 3.08, 20.52], [0.09, 6.83, 20.5], [5.58, 10.24, 20.5], [6.62, 3.23, 22.61], [1.12, 2.46, 22.61], [6.89, 10.68, 22.53], [1.39, 6.39, 22.53], [7.56, 7.19, 22.55], [2.07, 9.88, 22.56], [5.81, 7.59, 22.52], [0.32, 9.48, 22.52], [7.99, 5.33, 22.5], [2.5, 0.36, 22.5], [8.34, 1.35, 22.37], [2.86, 4.34, 22.37], [8.52, 8.86, 22.45], [3.03, 8.22, 22.45], [10.81, 4.46, 22.59], [5.31, 1.23, 22.6], [4.32, 8.11, 24.38], [9.82, 8.96, 24.38], [3.83, 0.54, 24.45], [9.33, 5.16, 24.45], [3.52, 4.36, 24.11], [9.02, 1.33, 24.11], [5.28, 4.3, 24.17], [10.78, 1.35, 24.14], [2.92, 6.04, 24.54], [8.41, 11.03, 24.54], [2.55, 9.85, 24.33], [8.06, 7.23, 24.33], [2.75, 2.74, 24.54], [8.27, 2.95, 24.55], [10.75, 6.97, 24.0], [5.26, 10.09, 24.01], [3.61, 3.45, 49.3], [9.1, 2.28, 49.3], [3.61, 5.71, 47.68], [0.86, 8.58, 47.16], [0.86, 2.89, 47.16], [9.1, 5.73, 46.42], [0.43, 5.72, 44.87], [1.28, 0.03, 44.86], [3.61, 3.36, 44.86], [9.11, 2.39, 44.86], [3.61, 5.72, 43.31], [0.86, 8.56, 42.66], [0.86, 2.87, 42.66], [9.1, 5.72, 42.1], [0.39, 5.7, 40.47], [1.33, 0.05, 40.46], [3.6, 3.38, 40.4], [9.12, 2.36, 40.41], [3.61, 5.72, 38.84], [0.86, 8.56, 38.19], [0.86, 2.87, 38.19], [9.1, 5.72, 37.62], [0.39, 5.7, 35.99], [1.33, 0.05, 35.98], [3.6, 3.38, 35.93], [9.12, 2.36, 35.93], [3.61, 5.72, 34.36], [0.86, 8.56, 33.71], [0.86, 2.87, 33.71], [9.1, 5.72, 33.15], [0.38, 5.79, 31.48], [1.31, 0.13, 31.51], [3.61, 3.36, 31.36], [9.11, 2.4, 31.39], [3.63, 5.78, 29.94], [0.95, 8.8, 29.3], [0.82, 3.11, 29.18], [9.01, 5.73, 28.92], [0.26, 6.03, 27.2], [1.37, 0.27, 27.14], [9.11, 9.14, 49.3], [3.61, 7.96, 49.3], [9.11, 0.02, 47.68], [6.36, 2.89, 47.16], [6.35, 8.57, 47.16], [3.6, 0.04, 46.42], [5.93, 0.03, 44.87], [6.78, 5.72, 44.86], [9.11, 9.05, 44.86], [3.61, 8.08, 44.86], [9.11, 0.03, 43.31], [6.36, 2.87, 42.66], [6.36, 8.56, 42.66], [3.6, 0.03, 42.1], [5.89, 0.01, 40.47], [6.83, 5.73, 40.46], [9.1, 9.07, 40.4], [3.62, 8.05, 40.41], [9.11, 0.03, 38.84], [6.36, 2.87, 38.19], [6.36, 8.56, 38.19], [3.6, 0.03, 37.62], [5.89, 0.01, 35.99], [6.83, 5.73, 35.98], [9.1, 9.07, 35.93], [3.62, 8.05, 35.93], [9.11, 0.03, 34.36], [6.36, 2.87, 33.71], [6.36, 8.56, 33.71], [3.6, 0.03, 33.15], [5.89, 11.36, 31.5], [6.8, 5.63, 31.52], [9.12, 9.02, 31.46], [3.61, 8.12, 31.49], [9.12, 11.38, 29.94], [6.33, 2.65, 29.16], [6.43, 8.35, 29.31], [3.55, 0.02, 28.91], [5.79, 11.11, 27.19], [6.83, 5.5, 27.13]], "relaxed_positions_A": [[6.65, 3.24, 6.86], [1.16, 2.48, 6.85], [7.1, 10.79, 6.86], [1.6, 6.31, 6.86], [7.47, 6.99, 7.15], [1.98, 10.04, 7.14], [5.72, 7.06, 7.15], [0.24, 9.84, 7.08], [8.01, 5.3, 6.72], [2.47, 0.38, 6.71], [8.39, 1.47, 6.89], [2.89, 4.24, 6.89], [8.22, 8.61, 6.7], [2.8, 8.45, 6.7], [0.14, 4.49, 6.96], [5.64, 1.22, 6.96], [4.37, 8.16, 8.67], [9.86, 8.89, 8.66], [4.1, 0.74, 8.68], [9.61, 4.94, 8.68], [3.4, 4.21, 8.69], [8.9, 1.49, 8.69], [5.12, 3.68, 8.7], [10.62, 2.02, 8.7], [2.97, 6.08, 8.73], [8.48, 11.0, 8.73], [2.67, 10.05, 8.87], [8.19, 7.0, 8.87], [2.42, 2.57, 8.76], [7.92, 3.13, 8.76], [0.19, 6.86, 8.65], [5.69, 10.2, 8.63], [6.56, 3.25, 10.73], [1.07, 2.44, 10.73], [7.01, 10.69, 10.72], [1.51, 6.38, 10.72], [7.61, 7.12, 10.8], [2.11, 9.94, 10.79], [5.9, 7.6, 10.7], [0.4, 9.47, 10.7], [7.98, 5.28, 10.77], [2.49, 0.4, 10.76], [8.38, 1.41, 10.72], [2.89, 4.28, 10.72], [8.56, 8.77, 10.72], [3.06, 8.3, 10.72], [10.91, 4.54, 10.71], [5.4, 1.15, 10.71], [4.45, 8.13, 12.68], [9.94, 8.94, 12.68], [4.0, 0.7, 12.68], [9.5, 4.99, 12.68], [3.37, 4.23, 12.68], [8.87, 1.46, 12.68], [5.09, 3.76, 12.68], [10.59, 1.93, 12.68], [3.0, 6.08, 12.68], [8.5, 10.99, 12.68], [2.61, 9.96, 12.68], [8.11, 7.11, 12.68], [2.41, 2.6, 12.68], [7.91, 3.09, 12.68], [0.09, 6.85, 12.68], [5.59, 10.21, 12.68], [6.55, 3.25, 14.64], [1.05, 2.44, 14.64], [6.99, 10.68, 14.64], [1.49, 6.38, 14.64], [7.63, 7.14, 14.64], [2.13, 9.92, 14.64], [5.91, 7.62, 14.64], [0.41, 9.44, 14.64], [7.99, 5.3, 14.64], [2.49, 0.39, 14.64], [8.38, 1.42, 14.64], [2.88, 4.27, 14.64], [8.59, 8.77, 14.64], [3.09, 8.29, 14.64], [10.9, 4.53, 14.64], [5.41, 1.16, 14.64], [4.45, 8.13, 16.6], [9.94, 8.94, 16.6], [4.0, 0.7, 16.6], [9.5, 4.99, 16.6], [3.37, 4.23, 16.6], [8.87, 1.46, 16.6], [5.09, 3.76, 16.6], [10.59, 1.93, 16.6], [3.0, 6.08, 16.6], [8.5, 10.99, 16.6], [2.61, 9.96, 16.6], [8.11, 7.11, 16.6], [2.41, 2.6, 16.6], [7.91, 3.09, 16.6], [0.09, 6.85, 16.6], [5.59, 10.21, 16.6], [6.55, 3.25, 18.56], [1.05, 2.44, 18.56], [6.99, 10.68, 18.56], [1.49, 6.38, 18.56], [7.63, 7.14, 18.56], [2.13, 9.92, 18.56], [5.91, 7.62, 18.56], [0.41, 9.44, 18.56], [7.99, 5.3, 18.56], [2.49, 0.39, 18.56], [8.38, 1.42, 18.56], [2.88, 4.27, 18.56], [8.59, 8.77, 18.56], [3.09, 8.29, 18.56], [10.9, 4.53, 18.56], [5.41, 1.16, 18.56], [4.43, 8.13, 20.51], [9.93, 8.93, 20.51], [3.98, 0.71, 20.52], [9.48, 4.98, 20.52], [3.39, 4.24, 20.46], [8.89, 1.44, 20.46], [5.09, 3.73, 20.55], [10.59, 1.96, 20.55], [3.02, 6.08, 20.49], [8.52, 10.99, 20.49], [2.61, 9.96, 20.52], [8.11, 7.1, 20.52], [2.41, 2.63, 20.54], [7.91, 3.06, 20.54], [0.08, 6.82, 20.53], [5.58, 10.24, 20.53], [6.6, 3.21, 22.61], [1.1, 2.48, 22.61], [6.9, 10.66, 22.51], [1.4, 6.4, 22.51], [7.57, 7.17, 22.51], [2.08, 9.9, 22.51], [5.84, 7.63, 22.51], [0.34, 9.44, 22.51], [7.96, 5.3, 22.49], [2.47, 0.39, 22.49], [8.34, 1.34, 22.42], [2.85, 4.35, 22.42], [8.53, 8.85, 22.44], [3.03, 8.22, 22.44], [10.8, 4.49, 22.6], [5.31, 1.2, 22.6], [4.31, 8.15, 24.35], [9.81, 8.92, 24.35], [3.86, 0.56, 24.37], [9.36, 5.13, 24.37], [3.51, 4.36, 24.16], [9.01, 1.33, 24.16], [5.27, 4.23, 24.22], [10.77, 1.46, 24.22], [2.96, 6.05, 24.64], [8.46, 11.02, 24.64], [2.61, 9.88, 24.31], [8.1, 7.19, 24.31], [2.72, 2.77, 24.63], [8.22, 2.92, 24.64], [10.84, 6.94, 24.12], [5.34, 10.13, 24.13], [3.62, 3.45, 49.29], [9.11, 2.28, 49.28], [3.62, 5.71, 47.66], [0.86, 8.58, 47.14], [0.86, 2.89, 47.14], [9.1, 5.74, 46.4], [0.44, 5.73, 44.85], [1.28, 0.04, 44.84], [3.61, 3.36, 44.84], [9.11, 2.39, 44.84], [3.62, 5.72, 43.3], [0.86, 8.57, 42.65], [0.87, 2.88, 42.65], [9.11, 5.72, 42.08], [0.39, 5.7, 40.45], [1.34, 0.05, 40.44], [3.6, 3.39, 40.39], [9.12, 2.37, 40.39], [3.62, 5.72, 38.82], [0.86, 8.57, 38.17], [0.87, 2.88, 38.17], [9.11, 5.72, 37.61], [0.39, 5.7, 35.97], [1.34, 0.05, 35.96], [3.6, 3.39, 35.91], [9.12, 2.37, 35.91], [3.62, 5.72, 34.35], [0.86, 8.57, 33.7], [0.87, 2.88, 33.7], [9.11, 5.72, 33.13], [0.37, 5.76, 31.49], [1.32, 0.11, 31.54], [3.64, 3.38, 31.28], [9.14, 2.38, 31.29], [3.63, 5.78, 29.88], [0.91, 8.8, 29.21], [0.88, 3.11, 29.0], [9.02, 5.74, 28.8], [0.28, 6.05, 27.14], [1.33, 0.22, 27.08], [9.11, 9.14, 49.29], [3.61, 7.97, 49.28], [9.12, 0.02, 47.66], [6.36, 2.89, 47.14], [6.36, 8.58, 47.14], [3.6, 0.05, 46.4], [5.93, 0.04, 44.85], [6.78, 5.73, 44.84], [9.11, 9.05, 44.84], [3.61, 8.08, 44.84], [9.11, 0.04, 43.3], [6.36, 2.88, 42.65], [6.36, 8.57, 42.65], [3.61, 0.03, 42.08], [5.89, 0.02, 40.45], [6.83, 5.74, 40.44], [9.1, 9.08, 40.39], [3.63, 8.06, 40.39], [9.11, 0.04, 38.82], [6.36, 2.88, 38.17], [6.36, 8.57, 38.17], [3.61, 0.03, 37.61], [5.89, 0.02, 35.97], [6.83, 5.74, 35.96], [9.1, 9.08, 35.91], [3.63, 8.06, 35.91], [9.11, 0.04, 34.35], [6.36, 2.88, 33.7], [6.36, 8.57, 33.7], [3.61, 0.03, 33.13], [5.87, 11.37, 31.5], [6.82, 5.64, 31.54], [9.1, 9.04, 31.42], [3.6, 8.09, 31.43], [9.13, 11.36, 29.88], [6.38, 2.63, 29.0], [6.41, 8.33, 29.21], [3.53, 0.01, 28.8], [5.79, 11.07, 27.15], [6.82, 5.53, 27.08]], "largest_force_eV_per_A": 0.054}, "notes_on_the_results": {"warnings": ["BaTe₃'s bare levels, and so the dipole, are those of its partly filled plane, and may be far from a real surface's. So may the line-up, where the crystals hardly bond."]}, "run_times": ["structure search with the learned potential PET-MAD and D3 (240 atoms): 678 s on 16 vCPUs (AMD EPYC).", "r²SCAN+rVV10 potentials and edges of a bulk crystal in our DFT code, 2 runs (8 to 32 atoms): 6 to 9 s each on 16 vCPUs (AMD EPYC).", "HSE06 band edges of a bulk crystal in our DFT code (32 atoms): 17 s on 60 vCPUs (AMD EPYC).", "HSE06 band edges of a bulk crystal in our DFT code (8 atoms): 32 s on 16 vCPUs (Intel Xeon).", "r²SCAN+rVV10 relaxation of a slab in our DFT code, 4 runs (80 to 240 atoms): 154 to 4,277 s each on 16 vCPUs (AMD EPYC, Intel Xeon).", "r²SCAN+rVV10 single point of a slab in our DFT code, 3 runs (80 to 240 atoms): 70 to 663 s each on 16 vCPUs (Intel Xeon)."]}